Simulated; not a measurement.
{"property": "nucleation of a metal on a surface: a small cluster", "metal": "Ti", "atoms": 2, "substrate": "monolayer 1T-PtSe₂", "series": ["Ti clusters on monolayer 1T-PtSe₂, by the number of atoms", "Clusters of 2 atoms on monolayer 1T-PtSe₂, by the metal", "Clusters of 2 Ti atoms, by the substrate"], "slab": "It's one free-standing layer. Its cell has 48 atoms.", "method": "Plane-wave PAW DFT, with a dipole correction, a 2×2 k-mesh and 0.03 eV of Gaussian smearing, from which the energies are extrapolated to none. r²SCAN+rVV10 (cutoff 570 eV) chose the structures. PBEsol (420 eV) and rev-vdW-DF2 (420 eV) relaxed those again wherever they give a value, with no wider search. Each of these has its own lattice constant. HSE06+D3(BJ) (420 eV) gives single points on r²SCAN+rVV10's structures. In the DFT code each final energy had a search for lower electronic states with collinear spins, which doesn't try every magnetic order. There is no spin–orbit, zero-point or thermal term, and no vibrations were calculated. The free atom is in each method's lowest state, which needn't be the real atom's.", "search": "The learned potentials PET-MAD-S v1.6.0 and PET-OMat-S v1.0.0 (with D3) and a third one relaxed 430 random, grown and altered starts, and any that split or came within 4.3 Å of its periodic image was dropped. r²SCAN+rVV10 at 450 eV on a 1×1 k-mesh shifted off Γ began to relax 8 of their low structures, and went on with 2, of which 1 had the full settings. A potential also chose some of the relaxations' steps, but every structure here ends on DFT's own forces (at most 0.06 eV/Å, or 0.08 in the other relaxed methods).", "definitions": "On the learned potentials most of this metal's clusters break bonds of this surface, so flat and heaped ones aren't compared. The energies are of the lowest structure that was met by relaxing clusters onto the surface, and include any reaction, so the binding against free atoms is only a lower bound. A positive binding is a gain.", "known_errors": "This method missed our own marks against measurements. In r²SCAN+rVV10, dimers' binding on metals had a median error of 47% (0.09 eV; always guessing the measured median gives 34%), too strong in 6 of 14, with the right sign in 10 of 11 changes over 0.1 eV. Lone atoms' binding, nearly all on metals, had a median error of 26% (0.53 eV; always guessing the measured median gives 15%), too strong in 21 of 26, with the right sign in 48 of 62 changes over 0.1 eV. Whether the flat cluster of six is the lower gave the observed wetting in 50 of 59 pairs, and wrongly said 'wets' in 9 and 'does not wet' in 0, while guessing that metals alone are wetted gets 50. No nitride, silica or passivated face was among these. A search of twice the effort from another seed, on 5 random pairs of this sort, ended over 0.1 eV lower for 3 of 10 structures and as much higher for 1 (by at most 0.6 eV, or 4% of that one's binding against free atoms).", "doubts": ["Some of these results are doubtful; see the notes after them."], "energies_eV": {"binding per atom, against lone adatoms": {"r²SCAN+rVV10": 0.05, "PBEsol": 0.25, "rev-vdW-DF2": 0.11, "HSE06+D3(BJ)": 0.06}, "energy per atom over the bulk metal": {"r²SCAN+rVV10": -0.79, "PBEsol": -0.63, "rev-vdW-DF2": -0.74}, "binding per atom, against free atoms": {"r²SCAN+rVV10": 5.66, "PBEsol": 6.46, "rev-vdW-DF2": 6.12, "HSE06+D3(BJ)": 5.55}}, "agreement_on_the_sign": {"binding per atom, against lone adatoms": "all 4 methods agree"}, "structures_in_r²SCAN+rVV10": {"surface_cell_ang": [[14.74, 0.0], [7.37, 12.76]], "lowest": {"shape": "a line", "distances_between_neighbours_ang": [2.91], "each_atom's_nearest_in_the_slab_ang": ["Se 2.35, Se 2.53, Se 2.56, Se 2.57, Se 2.65", "Pt 2.47, Pt 2.50, Pt 2.53, Se 2.54, Se 2.56, Se 2.59"], "heights_over_the_clean_slab's_highest_atom_but_H_ang": [-0.63, -0.95], "slab_bonds_parted": {"Pt–Se": 5}, "largest_move_of_a_slab_atom_but_H_ang": 1.69, "bader_charge_e": 3.29, "atoms'_Hirshfeld_moments_muB": [0.0, 0.0], "moment_of_the_cell_muB": 0.0, "highest_filled_and_lowest_empty_level_on_the_mesh_from_the_vacuum_eV": [-5.27, -4.83], "binding_within_the_cluster_lifted_off_and_frozen_eV": 1.21, "binding_of_that_frozen_cluster_to_the_slab_eV": 10.11, "distance_to_its_periodic_image_ang": 12.3, "atoms_from_its_middle_ang": ["Ti 1.24 0.75 0.16", "Ti -1.24 -0.75 -0.16"], "nearest_slab_atoms_ang": ["Se 2.89 1.68 1.54", "Pt 0.05 -0.07 -2.16", "Pt -1.65 -3.07 -0.98", "Pt -3.47 0.12 -0.96", "Se -0.97 1.39 1.22", "Se 0.73 -1.53 1.23", "Se 0.55 2.42 -1.67", "Se -3.43 -1.97 0.48", "Se -2.04 -1.16 -2.64", "Se 2.40 -0.75 -1.69", "Pt 2.37 3.47 -0.23", "Pt 4.18 0.33 -0.23"]}}, "states_in_HSE06+D3(BJ)": {"lowest": {"moment_of_the_cell_muB": 0.0, "highest_filled_and_lowest_empty_level_on_the_mesh_from_the_vacuum_eV": [-5.46, -4.6]}, "clean slab": {"band_edges_from_the_vacuum_on_a_3x3_mesh_through_Gamma_eV": [-6.08, -4.12]}}, "lone_adatom": {"binding_against_the_free_atom_eV": {"r²SCAN+rVV10": 5.61, "PBEsol": 6.21, "rev-vdW-DF2": 6.01, "HSE06+D3(BJ)": 5.5}, "in_r²SCAN+rVV10": {"each_atom's_nearest_in_the_slab_ang": ["Pt 2.38, Se 2.45, Se 2.45, Se 2.51, Se 2.64"], "heights_over_the_clean_slab's_highest_atom_but_H_ang": [-0.98], "slab_bonds_parted": {"Pt–Se": 3}, "largest_move_of_a_slab_atom_but_H_ang": 1.91, "bader_charge_e": 1.71, "atoms'_Hirshfeld_moments_muB": [0.0], "moment_of_the_cell_muB": 0.0, "highest_filled_and_lowest_empty_level_on_the_mesh_from_the_vacuum_eV": [-5.43, -4.71]}}, "free_atom's_unpaired_electrons": {"r²SCAN+rVV10": 4.0, "PBEsol": 4.0, "rev-vdW-DF2": 3.5, "HSE06+D3(BJ)": 2.0}, "bulk_metal_cohesive_energy_eV": {"r²SCAN+rVV10": 4.88, "PBEsol": 5.82, "rev-vdW-DF2": 5.38}, "clean_slab_in_r²SCAN+rVV10": {"band_edges_from_the_vacuum_on_a_3x3_mesh_through_Gamma_eV": [-5.95, -4.36]}, "notes_on_the_results": {"doubts": ["The lone adatom lies 1.0 Å below the slab's highest atom but H, and so in the surface or a hollow of it.", "An atom of the lowest cluster lies 0.9 Å below the slab's highest atom but H, and so in the surface or a hollow of it.", "On the learned potentials, bonds of the slab parted under 75% of the clusters of four that were let down on it. Such structures are many, so a lower one may well have been missed, for the lone adatom too."]}, "run_times": ["relaxations with a learned potential, and not DFT, 3 runs (49 to 50 atoms): 6 to 19 s each on one shared H100.", "search for a cluster's structures on the learned potential PET-MAD-S v1.6.0, 2 runs (49 to 50 atoms): 202 to 536 s each on 8 vCPUs (AMD EPYC).", "search for a cluster's structures on the learned potential PET-OMat-S v1.0.0, 2 runs (49 to 50 atoms): 204 to 599 s each on 8 vCPUs (AMD EPYC).", "r²SCAN+rVV10 points of a first look at a cluster, in the DFT code, 8 runs (49 to 50 atoms): 160 to 450 s each on 8 vCPUs (AMD EPYC, AMD EPYC 9755, Intel Xeon).", "r²SCAN+rVV10 points of a first look at a cluster (first steps chosen on PET-MAD-S v1.6.0, corrected to them), in the DFT code, 3 runs (49 to 50 atoms): 183 to 380 s each on 8 vCPUs (AMD EPYC 9755).", "r²SCAN+rVV10 points of a first look at a cluster (first steps chosen on PET-OMat-S v1.0.0, corrected to them), in the DFT code, 4 runs (49 to 50 atoms): 122 to 300 s each on 8 vCPUs (AMD EPYC, AMD EPYC 9755).", "r²SCAN+rVV10 points that relax a cluster, in the DFT code (50 atoms): 153 s on 8 vCPUs (AMD EPYC).", "r²SCAN+rVV10 points that relax a cluster (first steps chosen on PET-OMat-S v1.0.0, corrected to them), in the DFT code (50 atoms): 40 s on 8 vCPUs (AMD EPYC).", "r²SCAN+rVV10 points that relax a cluster, with the search for lower states, in the DFT code (50 atoms): 457 s on 16 vCPUs (AMD EPYC).", "PBEsol points that relax a cluster, with the search for lower states, in the DFT code (50 atoms): 223 s on 16 vCPUs (AMD EPYC).", "rev-vdW-DF2 points that relax a cluster, with the search for lower states, in the DFT code (50 atoms): 199 s on 16 vCPUs (AMD EPYC).", "HSE06+D3(BJ) single point of a cluster on its slab, with the search for lower states, in the DFT code, 2 runs (49 to 50 atoms): 44 to 54 s each on one H100.", "r²SCAN+rVV10 single points of a cluster lifted off its slab, with the search for lower states, in the DFT code (2 atoms): 341 s on 8 vCPUs (Intel Xeon).", "r²SCAN+rVV10 scan of a sheet's lattice constant in the DFT code (3 atoms): 21 s on 8 vCPUs (AMD EPYC).", "r²SCAN+rVV10 relaxation of a clean slab (48 atoms): 205 s on 16 vCPUs (AMD EPYC).", "test of whether clusters break a slab's bonds, on the learned potential PET-MAD-S v1.6.0 (52 atoms): 129 s on 4 vCPUs (AMD EPYC).", "test of whether clusters break a slab's bonds, on the learned potential PET-OMat-S v1.0.0 (52 atoms): 126 s on 4 vCPUs (Intel Xeon).", "drawing of a cluster's random starts, 5 runs (49 to 51 atoms): 3 to 6 s each on 4 vCPUs (AMD EPYC, Intel Xeon).", "r²SCAN+rVV10 points that relax a cluster (first steps chosen on PET-MAD-S v1.6.0, corrected to them), in the DFT code (49 atoms): 53 s on 8 vCPUs (AMD EPYC 9755).", "r²SCAN+rVV10 points that relax a cluster, with the search for lower states (first steps chosen on PET-MAD-S v1.6.0, corrected to them), in the DFT code (49 atoms): 1,193 s on 16 vCPUs (AMD EPYC 9755).", "PBEsol scan of a sheet's lattice constant in the DFT code (3 atoms): 13 s on 8 vCPUs (AMD EPYC).", "PBEsol relaxation of a clean slab, 2 runs (48 atoms): 14 to 170 s each on 16 vCPUs (AMD EPYC, Intel Xeon).", "PBEsol points that relax a cluster, with the search for lower states (first steps chosen on PET-MAD-S v1.6.0, corrected to them), in the DFT code (49 atoms): 301 s on 16 vCPUs (AMD EPYC).", "rev-vdW-DF2 scan of a sheet's lattice constant in the DFT code (3 atoms): 20 s on 8 vCPUs (AMD EPYC).", "rev-vdW-DF2 relaxation of a clean slab, 2 runs (48 atoms): 17 to 191 s each on 16 vCPUs (AMD EPYC, Intel Xeon).", "rev-vdW-DF2 points that relax a cluster, with the search for lower states (first steps chosen on PET-MAD-S v1.6.0, corrected to them), in the DFT code (49 atoms): 369 s on 16 vCPUs (Intel Xeon).", "r²SCAN+rVV10 single point of a clean slab, with the search for lower states, in the DFT code (48 atoms): 186 s on 16 vCPUs (AMD EPYC).", "r²SCAN+rVV10 states of a free atom in the DFT code (1 atoms): 54 s on 8 vCPUs (AMD EPYC).", "r²SCAN+rVV10 relaxation of a bulk metal in the DFT code (2 atoms): 18 s on 8 vCPUs (AMD EPYC).", "r²SCAN+rVV10 single point of a clean slab, for its band edges, in the DFT code (48 atoms): 9 s on one H200.", "PBEsol single point of a clean slab, with the search for lower states, in the DFT code (48 atoms): 60 s on 16 vCPUs (AMD EPYC).", "PBEsol states of a free atom in the DFT code (1 atoms): 24 s on 8 vCPUs (AMD EPYC).", "PBEsol relaxation of a bulk metal in the DFT code (2 atoms): 9 s on 8 vCPUs (AMD EPYC).", "rev-vdW-DF2 single point of a clean slab, with the search for lower states, in the DFT code (48 atoms): 66 s on 16 vCPUs (AMD EPYC).", "rev-vdW-DF2 states of a free atom in the DFT code (1 atoms): 72 s on 8 vCPUs (AMD EPYC).", "rev-vdW-DF2 relaxation of a bulk metal in the DFT code (2 atoms): 9 s on 8 vCPUs (AMD EPYC).", "HSE06+D3(BJ) single point of a clean slab, with the search for lower states, in the DFT code (48 atoms): 43 s on one H200.", "HSE06+D3(BJ) states of a free atom in the DFT code (1 atoms): 34 s on 8 vCPUs (AMD EPYC).", "HSE06+D3(BJ) single point of a clean slab, for its band edges, in the DFT code (48 atoms): 16 s on one H200."]}